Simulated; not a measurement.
{"formula": "LuNbO4", "space_group": "I4_1/a", "property": "Raman spectrum", "method": {"name": "harmonic modes at Γ, from force constants, Born charges and Raman tensors by perturbation theory in r²SCAN, with Placzek's formula for a powder's areas at 532 nm and 300 K, off resonance", "program": "Our DFT code, with our own scripts for the modes, their symmetries and their areas", "known_error": "In our tests on 40 insulators, half of 110 measured Raman lines were met within 1.4%, and nine in ten within 7%; the line of largest area was the one that is measured strongest in 8 of 10 crystals (whose spectra we took from memory), and no efficiency was set against a measured one."}, "notes": ["Strongest means of largest area. Widths aren't calculated, and a narrow line may stand taller.", "Only a few kinds of bond are examined in naming a mode's motion, so it may also stretch others.", "The remaining notes are on the crystal's structure and ground state.", "In a wide-gap oxide of Ti, V, Nb, Ta, Mo or W, the gap in r²SCAN is typically 0 to 15% below the measured edge of absorption, by our tests."], "structure": {"origin_choice": 2, "cell": {"a": 5.134, "c": 10.816}, "sites": [["Lu", "4a", 0, 0.25, 0.125], ["Nb", "4b", 0, 0.25, 0.625], ["O", "16f", 0.1828, 0.0024, 0.2845]], "relaxed_in": "r²SCAN", "starting_structure": "a guess, made by putting other elements into another crystal's structure, and relaxing or resizing it with learned potentials"}, "values": {"lines_allowed_by_symmetry": 13, "strongest_line_cm-1": 799, "strongest_line_percent_of_area": 35, "strongest_line_efficiency_1e-9_per_cm_per_sr": 520, "total_efficiency_1e-9_per_cm_per_sr": 1500, "lines": [{"frequency_cm-1": 106, "symmetry": "Bg", "area_percent_of_strongest": 40, "kinetic_energy_and_motion": "Nb 45%, Lu 39%, O 17%"}, {"frequency_cm-1": 118, "symmetry": "Eg", "area_percent_of_strongest": "<1", "kinetic_energy_and_motion": "Lu 89%"}, {"frequency_cm-1": 165, "symmetry": "Bg", "area_percent_of_strongest": 11, "kinetic_energy_and_motion": "Lu 60%, Nb 20%, O 20%"}, {"frequency_cm-1": 194, "symmetry": "Eg", "area_percent_of_strongest": 7, "kinetic_energy_and_motion": "Nb 64%, O 26%; shifts NbO₄ groups"}, {"frequency_cm-1": 239, "symmetry": "Ag", "area_percent_of_strongest": 26, "kinetic_energy_and_motion": "O 100%; turns NbO₄ groups"}, {"frequency_cm-1": 317, "symmetry": "Ag", "area_percent_of_strongest": 48, "kinetic_energy_and_motion": "O 100%; bends NbO₄ groups"}, {"frequency_cm-1": 345, "symmetry": "Bg", "area_percent_of_strongest": 28, "kinetic_energy_and_motion": "O 83%, Nb 16%; bends NbO₄ groups"}, {"frequency_cm-1": 365, "symmetry": "Eg", "area_percent_of_strongest": 5, "kinetic_energy_and_motion": "O 87%; turns NbO₄ groups"}, {"frequency_cm-1": 441, "symmetry": "Eg", "area_percent_of_strongest": 12, "kinetic_energy_and_motion": "O 98%; bends NbO₄ groups"}, {"frequency_cm-1": 466, "symmetry": "Bg", "area_percent_of_strongest": 2, "kinetic_energy_and_motion": "O 98%; bends NbO₄ groups"}, {"frequency_cm-1": 701, "symmetry": "Eg", "area_percent_of_strongest": "<1", "kinetic_energy_and_motion": "O 87%; stretches Nb–O antisymmetrically"}, {"frequency_cm-1": 724, "symmetry": "Bg", "area_percent_of_strongest": 2, "kinetic_energy_and_motion": "O 82%, Nb 17%; stretches Nb–O antisymmetrically"}, {"frequency_cm-1": 799, "symmetry": "Ag", "area_percent_of_strongest": 100, "kinetic_energy_and_motion": "O 100%; stretches Nb–O symmetrically"}], "optical_modes_by_where_symmetry_allows_them": {"Raman": "3Ag + 5Bg + 5Eg", "infrared": "4Au + 4Eu", "neither Raman nor infrared": "3Bu"}, "mean_electronic_permittivity": 4.59}, "ground_state": {"method": "r²SCAN", "program": "our DFT code", "energy_above_hull_meV_per_atom": 0, "magnetic_order": "none"}, "repeats": [{"of": "the Raman spectrum", "report": ["The force constants were calculated again, by displacements in VASP with r²SCAN, on the first calculation's structure, with no atom relaxed again. The highest mode lies at 802 cm⁻¹. The line at 799 cm⁻¹ moves to 802. Both programs then gave strengths in PBEsol, VASP from the permittivity with the atoms moved along a mode, and VASP's is 1.02 times our DFT code's for the line at 802 cm⁻¹. With the new frequencies, the strongest line is then at 802 cm⁻¹, and has an efficiency of 527 × 10⁻⁹ per cm and steradian. VASP repeated the strength of one line alone, and any other line keeps the first calculation's, at its new frequency. Each line's motion is the first calculation's, so a different mixing of the modes of one symmetry would go unseen. A repeated strength is our DFT code's in r²SCAN, scaled by the two programs' ratio in PBEsol, so an error that our DFT code makes only in r²SCAN would go unseen.", "A value that rests on strengths which weren't repeated (here the scattering efficiency of all the Raman lines above 50 cm⁻¹, longitudinal ones aside; the share of the strongest Raman line in the spectrum's area) isn't checked by this."], "run_times": {"this_calculation": ["Our DFT code, PBEsol DFPT Raman tensors and χ⁽²⁾ with their ground state (12 atoms, 3×3×3 k-mesh, 4×4×4 k-mesh for the density and further k-points of its own for the field's response): 21 s on 16 vCPUs (Intel Xeon)."]}}], "notes_on_the_results": {"notes": ["In the vibration at 799 cm⁻¹, with the largest move of an atom taken as 0.1 Å, the first-order changes of length include +0.10 Å for Nb–O (1.88 Å long) and −0.06 to −0.05 Å for Lu–O (2.29 to 2.34 Å long).", "A separate calculation of its harmonic spectrum, by frozen waves, found no imaginary mode at its own wavevectors."]}, "run_times": {"this_property": ["Our DFT code, r²SCAN DFPT Γ-point phonons, permittivity and Born charges with their ground state (12 atoms, 75 k-points, further k-points of its own for the field's response): 24 s on 16 vCPUs (AMD EPYC).", "Our DFT code, r²SCAN DFPT Raman tensors and χ⁽²⁾ with their ground state (12 atoms, 3×3×3 k-mesh, 4×4×4 k-mesh for the density and further k-points of its own for the field's response): 23 s on 16 vCPUs (AMD EPYC).", "Together these used 13 vCPU-minutes."]}}